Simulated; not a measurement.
{"property": "segregation of a dopant, solute or vacancy to a planar fault", "host": "AlAs", "host_structure": "zinc-blende", "fault": "intrinsic stacking fault on (1 1 1)", "guest": "interstitial H, at a charge of +1", "series": ["Interstitials at the intrinsic stacking fault on (1 1 1) in zinc-blende AlAs"], "definition": "A segregation energy is that of the cell with the guest at a site, less that with it at the reference, 11.4 Å from the fault's middle. A negative one means that the fault binds the guest. The cell has a uniform background of opposite charge, and no free carriers. The record is for this charge alone, which needn't be the stable one. The fault is polar: in r²SCAN an electron's potential energy steps by +0.049 eV across it, as the height rises towards the cation face. So a positive guest lies 0.049 eV higher anywhere below the fault, until free carriers screen the step. Its energies are shifted to count from the crystal on the other side, with the repeated cell's own field taken out. Every method takes r²SCAN's step, so they agree more than they otherwise would.", "method": "r²SCAN, with plane waves and PAW, in a fixed periodic cell of 192 sites, in which the faults lie 26 Å apart and the guest 13.9 Å from its images. The learned potential PET-MAD, which knows no charge, relaxed 28 starts, in the empty spheres and bonds near the fault and far from it. r²SCAN relaxed every atom from 15 starts, among them the potential's lowest forms, shaken and without symmetry. The plane waves faded out smoothly about a cutoff of 510 eV, with Gaussian smearing of 0.01 eV, and energies are taken to zero width. The k-mesh was 2×2×1, shifted off Γ. The DFT code's search for lower electronic states ran on each final structure, and included magnetic ones. HSE06 and PBEsol repeated the main sites as single points on r²SCAN's structures, at 480 and 480 eV. The structures were scaled by 0.999 for PBEsol, which brings the pure host to that functional's own volume. There is no spin–orbit coupling, and no vibration or temperature. Neighbours are listed out to 3.00 Å, or to 1.22 times the nearest one's distance if that is more.", "known_errors": "No segregation energy has been checked against a measurement. Wider or longer cells moved ten guests' energies by 0.003 eV (3%) on average, and at most by 0.019. A search with about three times the starts, and harder shakes, changed one of 32 cases drawn at random by over 0.01 eV: an interstitial H, by 0.08. None of those guests had a lone pair.", "segregation_energy_on_the_lowest_site_found_in_the_fault's_own_layers_eV": {"r2SCAN": -0.04, "HSE06": -0.045, "PBEsol": -0.044}, "agreement": "The methods agree on the sign. They span 0.005, or 12% of their mean size.", "sites": [{"height_ang": -0.1, "segregation_energy_eV": {"r2SCAN": 0.044}, "r2SCAN": {"neighbours_ang": "1 As at 1.538, 1 Al at 1.841", "bader_charge_e": -0.45, "gap_on_a_mesh_that_misses_the_band_edges_eV": 1.73}}, {"height_ang": -1.57, "segregation_energy_eV": {"r2SCAN": 0.03}, "r2SCAN": {"neighbours_ang": "1 As at 1.540, 1 Al at 1.833", "bader_charge_e": -0.46, "gap_on_a_mesh_that_misses_the_band_edges_eV": 1.82}}, {"height_ang": 1.71, "segregation_energy_eV": {"r2SCAN": -0.04, "HSE06": -0.045, "PBEsol": -0.044}, "r2SCAN": {"neighbours_ang": "1 As at 1.541, 1 Al at 1.870", "bader_charge_e": -0.44, "gap_on_a_mesh_that_misses_the_band_edges_eV": 1.92}}, {"height_ang": -2.22, "segregation_energy_eV": {"r2SCAN": 1.66}, "r2SCAN": {"neighbours_ang": "2 Al at 1.819, 1 Al at 2.643, 1 As at 2.808, 2 As at 2.901, 2 As at 2.930", "bader_charge_e": -0.82, "gap_on_a_mesh_that_misses_the_band_edges_eV": 0.05}}, {"height_ang": 3.2, "segregation_energy_eV": {"r2SCAN": 0.032}, "r2SCAN": {"neighbours_ang": "1 As at 1.536, 1 Al at 1.838", "bader_charge_e": -0.45, "gap_on_a_mesh_that_misses_the_band_edges_eV": 1.74}}, {"height_ang": -3.36, "segregation_energy_eV": {"r2SCAN": 0.04}, "r2SCAN": {"neighbours_ang": "1 As at 1.542, 1 Al at 1.834", "bader_charge_e": -0.46, "gap_on_a_mesh_that_misses_the_band_edges_eV": 1.78}}, {"height_ang": -4.85, "segregation_energy_eV": {"r2SCAN": 0.064}, "r2SCAN": {"neighbours_ang": "1 As at 1.539, 1 Al at 1.830", "bader_charge_e": -0.46, "gap_on_a_mesh_that_misses_the_band_edges_eV": 1.78}}, {"height_ang": 4.99, "segregation_energy_eV": {"r2SCAN": -0.034}, "r2SCAN": {"neighbours_ang": "1 As at 1.539, 1 Al at 1.873", "bader_charge_e": -0.44, "gap_on_a_mesh_that_misses_the_band_edges_eV": 1.95}}, {"height_ang": 9.8, "segregation_energy_eV": {"r2SCAN": 0.007}, "r2SCAN": {"neighbours_ang": "1 As at 1.540, 1 Al at 1.831", "bader_charge_e": -0.46, "gap_on_a_mesh_that_misses_the_band_edges_eV": 1.75}}, {"height_ang": -11.4, "role": "the reference", "stands_at_eV": 0.049, "r2SCAN": {"neighbours_ang": "1 As at 1.540, 1 Al at 1.834", "bader_charge_e": -0.46, "gap_on_a_mesh_that_misses_the_band_edges_eV": 1.73}}, {"height_ang": -12.07, "segregation_energy_eV": {"r2SCAN": 1.764}, "r2SCAN": {"neighbours_ang": "1 Al at 1.820, 1 Al at 1.829, 1 Al at 2.640, 1 Al at 2.658, 1 As at 2.797, 2 As at 2.913, 2 As at 2.918", "bader_charge_e": -0.83, "gap_on_a_mesh_that_misses_the_band_edges_eV": 0.01}}, {"height_ang": 13.08, "segregation_energy_eV": {"r2SCAN": 0.008}, "r2SCAN": {"neighbours_ang": "1 As at 1.540, 1 Al at 1.831", "bader_charge_e": -0.46, "gap_on_a_mesh_that_misses_the_band_edges_eV": 1.68}}], "clean_fault_r2SCAN": {"energy_mJ_per_m2": 27.0, "expansion_along_the_normal_ang": 0.024, "volume_for_each_site_ang3": 22.91}, "perfect_crystal_r2SCAN": {"space_group": "F-43m (216)", "unstrained_cell_to_which_the_indices_refer": {"a_ang": 5.679, "b_ang": 5.679, "c_ang": 5.679, "alpha": 90.0, "beta": 90.0, "gamma": 90.0}, "bulk_modulus_at_fixed_shape_and_sites_GPa": 76, "unstrained_gap_eV": 1.81}, "structures_r2SCAN": {"about": "The atoms are those nearest the guest, in Å from it, with z along the fault's normal.", "cell_ang": [[12.047, -6.955, 0.0], [0.0, 13.91, 0.0], [0.0, 0.0, 26.253]], "at_a_height_of_1.71_ang": ["H 0.000 0.000 0.000", "As 0.000 0.000 1.541", "Al 0.000 0.000 -1.870", "Al -2.103 -1.214 2.058", "Al 2.103 -1.214 2.058", "Al 0.000 2.428 2.058", "As -2.069 -1.194 -2.162", "As 2.069 -1.195 -2.162", "As 0.000 2.389 -2.162", "As -2.008 -3.490 1.168", "As 2.008 -3.490 1.168", "As 4.026 0.006 1.168", "As -2.018 3.483 1.168", "As 2.018 3.483 1.168", "As -4.026 0.006 1.168", "Al -2.002 -3.507 -1.297", "Al 2.002 -3.507 -1.297", "Al 4.038 0.020 -1.297", "Al -2.037 3.488 -1.297", "Al 2.036 3.488 -1.297", "Al -4.039 0.020 -1.297"], "at_the_reference": ["H 0.000 0.000 0.000", "As 0.003 -0.001 1.540", "Al 0.003 0.000 -1.834", "Al -2.104 -1.217 2.037", "Al 0.003 2.432 2.036", "Al 2.110 -1.217 2.036", "As -2.058 1.189 -2.185", "As 0.003 -2.380 -2.185", "As 2.064 1.190 -2.185", "As -4.021 0.005 1.134", "As -2.013 3.481 1.134", "As -2.004 -3.488 1.134", "As 2.019 3.481 1.134", "As 4.027 0.005 1.134", "As 2.010 -3.488 1.134", "Al -4.032 -0.025 -1.326", "Al -1.993 3.506 -1.326", "Al -2.036 -3.482 -1.325", "Al 1.999 3.506 -1.326", "Al 2.042 -3.482 -1.326", "Al 4.038 -0.025 -1.326"]}, "run_times": ["r²SCAN relaxation of the perfect crystal, in the DFT code (2 atoms): 7 s on 8 vCPUs (AMD EPYC).", "r²SCAN relaxation of a fault, with single points of it and of the perfect crystal, in the DFT code, 2 runs (16 to 28 atoms): 43 to 103 s each on 16 vCPUs (AMD EPYC).", "a search of a guest's sites and forms on the learned potential PET-MAD (192 atoms): 163 s on 16 vCPUs (Intel Xeon).", "r²SCAN runs of the wide cell without a guest, in the DFT code, 2 runs (192 atoms): 30 to 117 s each on 16 vCPUs (AMD EPYC).", "r²SCAN relaxation and single point of a guest at one site, in the DFT code, 15 runs (193 atoms): 395 to 1,581 s each on 16 vCPUs (AMD EPYC, Intel Xeon).", "HSE06 single points on r²SCAN's structures, in the DFT code (193 atoms): 1,529 s on 32 vCPUs (AMD EPYC).", "PBEsol search for the perfect crystal's volume, in the DFT code (2 atoms): 4 s on 8 vCPUs (AMD EPYC).", "PBEsol single points on r²SCAN's structures, in the DFT code, 2 runs (193 atoms): 210 to 545 s each on 16 vCPUs (Intel Xeon)."]}